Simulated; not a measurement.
{"series": "Diffusion of Al as an interstitial along grain boundaries of TiN (rock salt)", "what_changes": "the boundary", "about": "These values are gathered from the members' own records, and the series may have further members that aren't given here. A pair of members is compared in the methods that have both. The methods disagree on it if two put it in opposite orders, each by more than any stated margin, and it's otherwise too close to tell if one is within that margin. Signs are counted likewise. A percentage is null where the mean size is within the margin. Agreement between methods doesn't show that they're right.", "quantities": [{"quantity": "migration barrier in the easiest direction, in eV", "methods_and_checks": ["r²SCAN forms and saddles in the DFT code, from a learned potential's search, with the other methods as single points on those structures, scaled to their own lattices. They're at 0 K, with one defect in a small periodic cell. Each migration barrier counts from the lowest state in its own cell, so a boundary that binds the mover can have a higher one than the crystal and still carry more. A migration barrier leaves out the cost of forming the defect. No antisites were sought. Too few measurements could be compared to pass or fail our migration barriers in conducting compounds. The mean error of r²SCAN was 1.56 eV for 3 loosely measured activation energies of guests in films of TiN (205% of their size, with all of ours too high). Such measurements disagree widely, and a film may have open gaps between its grains."], "members": [{"member": "Σ3 (111)[1-10] symmetric tilt boundary", "r²SCAN": 1.73, "PBEsol": 1.65, "RPBE": 1.55}, {"member": "Σ5 (210)[001] symmetric tilt boundary", "r²SCAN": 0.53, "PBEsol": 0.42, "RPBE": 0.42}, {"member": "Σ5 (310)[001] symmetric tilt boundary", "note": "For Al as an interstitial, at the boundary: at its highest point along [1-30] the two sides have sheared by 0.5 Å, which one defect couldn't do to a wide boundary, so that barrier may depend on the cell's width.", "r²SCAN": 3.49, "PBEsol": 3.53, "RPBE": 3.21}, {"member": "Σ13 (510)[001] symmetric tilt boundary", "r²SCAN": 0.66, "PBEsol": 0.56, "RPBE": 0.52}, {"member": "Σ3 (112)[1-10] symmetric tilt boundary", "r²SCAN": 2.38, "PBEsol": 2.36, "RPBE": 2.22}], "agreement": {"margin": 0.05, "all methods": {"on_each_member's_sign": {"agree": 5, "disagree": 0}, "on_each_pair's_order": {"agree": 10, "disagree": 0}}, "PBEsol against r²SCAN": {"on_each_member's_sign": {"agree": 5, "disagree": 0}, "on_each_pair's_order": {"agree": 10, "disagree": 0}, "mean_difference": -0.054, "mean_absolute_difference_as_percent_of_the_mean_size": 4.0, "mean_absolute_difference_in_changes_between_members_as_percent_of_their_mean_size": 5.0}, "RPBE against r²SCAN": {"on_each_member's_sign": {"agree": 5, "disagree": 0}, "on_each_pair's_order": {"agree": 10, "disagree": 0}, "mean_difference": -0.174, "mean_absolute_difference_as_percent_of_the_mean_size": 9.9, "mean_absolute_difference_in_changes_between_members_as_percent_of_their_mean_size": 5.0}}}, {"quantity": "segregation energy of the lowest state, in eV (negative where it's bound)", "methods_and_checks": ["r²SCAN forms and saddles in the DFT code, from a learned potential's search, with the other methods as single points on those structures, scaled to their own lattices. They're at 0 K, with one defect in a small periodic cell. Each migration barrier counts from the lowest state in its own cell, so a boundary that binds the mover can have a higher one than the crystal and still carry more. A migration barrier leaves out the cost of forming the defect. No antisites were sought. Too few measurements could be compared to pass or fail our migration barriers in conducting compounds. The mean error of r²SCAN was 1.56 eV for 3 loosely measured activation energies of guests in films of TiN (205% of their size, with all of ours too high). Such measurements disagree widely, and a film may have open gaps between its grains. The perfect crystal's energy, from which a segregation energy counts, is corrected to a cell of 432 sites, by r²SCAN's change there, in every method. "], "members": [{"member": "Σ3 (111)[1-10] symmetric tilt boundary", "r²SCAN": -0.22, "PBEsol": -0.17, "RPBE": -0.16}, {"member": "Σ5 (210)[001] symmetric tilt boundary", "r²SCAN": -7.35, "PBEsol": -7.57, "RPBE": -6.69}, {"member": "Σ5 (310)[001] symmetric tilt boundary", "note": "For Al as an interstitial, at the boundary: at its highest point along [1-30] the two sides have sheared by 0.5 Å, which one defect couldn't do to a wide boundary, so that barrier may depend on the cell's width.", "r²SCAN": -6.61, "PBEsol": -6.7, "RPBE": -6.16}, {"member": "Σ13 (510)[001] symmetric tilt boundary", "r²SCAN": -8.42, "PBEsol": -8.5, "RPBE": -7.52}, {"member": "Σ3 (112)[1-10] symmetric tilt boundary", "r²SCAN": -7.17, "PBEsol": -7.32, "RPBE": -6.68}], "agreement": {"margin": 0.05, "all methods": {"on_each_member's_sign": {"agree": 5, "disagree": 0}, "on_each_pair's_order": {"agree": 9, "disagree": 0, "too_close_to_tell": 1}}, "PBEsol against r²SCAN": {"on_each_member's_sign": {"agree": 5, "disagree": 0}, "on_each_pair's_order": {"agree": 10, "disagree": 0}, "mean_difference": -0.098, "mean_absolute_difference_as_percent_of_the_mean_size": 2.0, "mean_absolute_difference_in_changes_between_members_as_percent_of_their_mean_size": 3.6}, "RPBE against r²SCAN": {"on_each_member's_sign": {"agree": 5, "disagree": 0}, "on_each_pair's_order": {"agree": 9, "disagree": 0, "too_close_to_tell": 1}, "mean_difference": 0.512, "mean_absolute_difference_as_percent_of_the_mean_size": 8.6, "mean_absolute_difference_in_changes_between_members_as_percent_of_their_mean_size": 11.0}}}, {"quantity": "migration barrier in the easiest direction less the perfect crystal's, in eV", "methods_and_checks": ["r²SCAN forms and saddles in the DFT code, from a learned potential's search, with the other methods as single points on those structures, scaled to their own lattices. They're at 0 K, with one defect in a small periodic cell. Each migration barrier counts from the lowest state in its own cell, so a boundary that binds the mover can have a higher one than the crystal and still carry more. A migration barrier leaves out the cost of forming the defect. No antisites were sought. Too few measurements could be compared to pass or fail our migration barriers in conducting compounds. The mean error of r²SCAN was 1.56 eV for 3 loosely measured activation energies of guests in films of TiN (205% of their size, with all of ours too high). Such measurements disagree widely, and a film may have open gaps between its grains."], "members": [{"member": "Σ3 (111)[1-10] symmetric tilt boundary", "r²SCAN": -0.16, "PBEsol": -0.23, "RPBE": -0.2}, {"member": "Σ5 (210)[001] symmetric tilt boundary", "r²SCAN": -1.37, "PBEsol": -1.47, "RPBE": -1.33}, {"member": "Σ5 (310)[001] symmetric tilt boundary", "note": "For Al as an interstitial, at the boundary: at its highest point along [1-30] the two sides have sheared by 0.5 Å, which one defect couldn't do to a wide boundary, so that barrier may depend on the cell's width.", "r²SCAN": 1.59, "PBEsol": 1.64, "RPBE": 1.46}, {"member": "Σ13 (510)[001] symmetric tilt boundary", "r²SCAN": -1.24, "PBEsol": -1.33, "RPBE": -1.23}, {"member": "Σ3 (112)[1-10] symmetric tilt boundary", "r²SCAN": 0.48, "PBEsol": 0.47, "RPBE": 0.47}], "agreement": {"margin": 0.05, "all methods": {"on_each_member's_sign": {"agree": 5, "disagree": 0}, "on_each_pair's_order": {"agree": 10, "disagree": 0}}, "PBEsol against r²SCAN": {"on_each_member's_sign": {"agree": 5, "disagree": 0}, "on_each_pair's_order": {"agree": 10, "disagree": 0}, "mean_difference": -0.044, "mean_absolute_difference_as_percent_of_the_mean_size": 6.6, "mean_absolute_difference_in_changes_between_members_as_percent_of_their_mean_size": 5.0}, "RPBE against r²SCAN": {"on_each_member's_sign": {"agree": 5, "disagree": 0}, "on_each_pair's_order": {"agree": 10, "disagree": 0}, "mean_difference": -0.026, "mean_absolute_difference_as_percent_of_the_mean_size": 4.8, "mean_absolute_difference_in_changes_between_members_as_percent_of_their_mean_size": 5.1}}}, {"quantity": "activation energy of that mover's dilute flux in the easiest direction less the perfect crystal's, in eV (with the segregation energy counted)", "methods_and_checks": ["r²SCAN forms and saddles in the DFT code, from a learned potential's search, with the other methods as single points on those structures, scaled to their own lattices. They're at 0 K, with one defect in a small periodic cell. Each migration barrier counts from the lowest state in its own cell, so a boundary that binds the mover can have a higher one than the crystal and still carry more. A migration barrier leaves out the cost of forming the defect. No antisites were sought. Too few measurements could be compared to pass or fail our migration barriers in conducting compounds. The mean error of r²SCAN was 1.56 eV for 3 loosely measured activation energies of guests in films of TiN (205% of their size, with all of ours too high). Such measurements disagree widely, and a film may have open gaps between its grains. The perfect crystal's energy, from which a segregation energy counts, is corrected to a cell of 432 sites, by r²SCAN's change there, in every method. "], "members": [{"member": "Σ3 (111)[1-10] symmetric tilt boundary", "r²SCAN": -0.38, "PBEsol": -0.4, "RPBE": -0.36}, {"member": "Σ5 (210)[001] symmetric tilt boundary", "r²SCAN": -8.72, "PBEsol": -9.03, "RPBE": -8.02}, {"member": "Σ5 (310)[001] symmetric tilt boundary", "note": "For Al as an interstitial, at the boundary: at its highest point along [1-30] the two sides have sheared by 0.5 Å, which one defect couldn't do to a wide boundary, so that barrier may depend on the cell's width.", "r²SCAN": -5.02, "PBEsol": -5.06, "RPBE": -4.7}, {"member": "Σ13 (510)[001] symmetric tilt boundary", "r²SCAN": -9.66, "PBEsol": -9.82, "RPBE": -8.75}, {"member": "Σ3 (112)[1-10] symmetric tilt boundary", "r²SCAN": -6.69, "PBEsol": -6.85, "RPBE": -6.22}], "agreement": {"margin": 0.05, "all methods": {"on_each_member's_sign": {"agree": 5, "disagree": 0}, "on_each_pair's_order": {"agree": 10, "disagree": 0}}, "PBEsol against r²SCAN": {"on_each_member's_sign": {"agree": 5, "disagree": 0}, "on_each_pair's_order": {"agree": 10, "disagree": 0}, "mean_difference": -0.138, "mean_absolute_difference_as_percent_of_the_mean_size": 2.3, "mean_absolute_difference_in_changes_between_members_as_percent_of_their_mean_size": 3.1}, "RPBE against r²SCAN": {"on_each_member's_sign": {"agree": 5, "disagree": 0}, "on_each_pair's_order": {"agree": 10, "disagree": 0}, "mean_difference": 0.484, "mean_absolute_difference_as_percent_of_the_mean_size": 7.9, "mean_absolute_difference_in_changes_between_members_as_percent_of_their_mean_size": 9.7}}}]}